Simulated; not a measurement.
{"material": "Pnma YF₃(010) on P-43m Cu₃VS₄(110)", "family": "junctions of semiconductors and insulators", "design": {"substrate": "Cu3VS4", "film": "YF3", "fit": 1}, "method": "One abrupt interface between two stoichiometric slabs in vacuum, at 0 K, with the film strained to the substrate. Indices are on the axes of each space group's standard setting. Each crystal was relaxed beforehand in r²SCAN+rVV10 in VASP. The learned potential PET-MAD ranked its faces and endings, and with D3 chose the arrangement, and but for magnetic metals and some other magnets set the film's thinning and inner displacements and each slab's far face, which DFT holds as they are. r²SCAN+rVV10 in our DFT code (PAW, 480 eV, dipole correction) relaxed up to 6 Å on each side of the interface, and the same atoms of each slab alone, for up to three pairs of endings. The values are those of the pair with the highest work of separation less the cost of its two cuts, which is the potential's less what the bare slabs gain in DFT. Band edges are those of the unstrained bulk crystals in HSE06, plus any spin–orbit shift from r²SCAN in VASP, lined up by the atoms' potentials in each slab's middle, and followed to the interface along any field there.", "check_against_measurements": {"summary": "The valence offsets were compared with published measurements on 103 pairs, whatever face was measured, and the conduction offsets on 40, many of them derived from measured gaps. They were 0.91 and 0.93 eV off (root mean square). Half of the valence offsets were within 0.38 eV, but 19 missed by over 1 eV, and the worst by 3.9 eV. Sorted afterwards, those with a face that is said to be made neutral by a partly filled plane, or with a warning of a field, did no better than predicting no change, and those with a gap of over 6 eV were about 1.2 eV off. The work and the dipole are unchecked. About a fifth of the library was added after this comparison: most of its magnets, ordered alloys and semimetals, every crystal of over 24 atoms, and those with Pr, Nd or a noble gas.", "properties": {"valence offset": {"bar": "missed, with a mean error in a change of 0.92 eV, against a bar of 0.35 and 1.76 for predicting no change", "least_change_taken_as_resolved": "0.95 eV"}, "conduction offset": {"bar": "missed, with a mean error in a change of 0.70 eV, against a bar of 0.35 and 1.42 for predicting no change", "least_change_taken_as_resolved": "0.95 eV"}}}, "warnings": ["Nothing tests how far the two crystals would react in time, or whether this interface could be grown. Other faces, endings or oxygen contents can give very different values."], "caution": "Some of these results are doubtful; see the notes after them.", "substrate": {"formula": "Cu3VS4", "space_group": "P-43m", "lattice_lengths_A": [5.342, 5.342, 5.342], "face": "(110)", "cells_in_the_ending": 1, "outer_planes_before_relaxing": "CuS, CuVS₂ at 1.9 Å (the cut goes through a plane of Cu₂S₂, and leaves it partly filled, with CuS)", "on_the_relaxed_bare_face": "each element's outermost atom lies at a depth of 0.0 Å for S, 0.3 Å for Cu and 1.8 Å for V", "hse06_gap_eV": 2.0, "r2scan_rvv10_gap_without_spin_orbit_coupling_eV": 1.19, "spin_orbit_coupling_included": true, "bare_ionisation_energy_eV": 5.3, "bare_electron_affinity_eV": 3.3}, "film": {"formula": "YF3", "space_group": "Pnma", "lattice_lengths_A": [6.37, 6.835, 4.34], "face": "(010)", "cells_in_the_ending": 1, "outer_planes_before_relaxing": "F₂, Y₂F₂ at 1.3 Å, F₂ at 2.6 Å", "on_the_relaxed_bare_face": "each element's outermost atom lies at a depth of 0.0 Å for F and 1.3 Å for Y", "note": "The lattice lengths are the unstrained crystal's, and the bare levels the strained film's.", "hse06_gap_eV": 10.31, "r2scan_rvv10_gap_without_spin_orbit_coupling_eV": 8.72, "spin_orbit_coupling_included": true, "bare_ionisation_energy_eV": 10.88, "bare_electron_affinity_eV": 0.57}, "fit": "3 cells of YF₃(010) on 2 of Cu₃VS₄(110), with [101] along [1-10], in 80.7 Å² and 240 atoms; the film is strained by +0.5% and −3.2% in the plane and +1.3% along its normal", "values": {"valence_offset_eV": -5.92, "conduction_offset_eV": 2.39, "work_of_separation_J_per_m2": 0.47, "shortest_distance_across_A": 2.01, "interface_dipole_eV": -0.33, "alignment": "straddling (type I), with the lower conduction edge in Cu₃VS₄ and the higher valence edge in Cu₃VS₄"}, "standard_errors": {}, "definitions": {"valence_offset_eV": "The film's valence edge less the substrate's.", "conduction_offset_eV": "The film's conduction edge less the substrate's.", "work_of_separation_J_per_m2": "The energy to part the interface into two relaxed slabs, with the film still strained.", "shortest_distance_across_A": "The shortest distance between an atom of the substrate and one of the film.", "interface_dipole_eV": "How far joining raises the film's levels against the substrate's, from where a common vacuum level puts them."}, "search": ["the learned potential PET-MAD, with D3's dispersion, relaxed 32 placings, and has a work of separation of 0.51 J/m² for this one", "Cu₃VS₄ ends, before relaxing and in one cell of its face, in CuS, CuVS₂ at 1.9 Å (the cut goes through a plane of Cu₂S₂, and leaves it partly filled, with CuS)", "YF₃ ends, before relaxing and in one cell of its face, in F₂, Y₂F₂ at 1.3 Å, F₂ at 2.6 Å"], "other_endings": [], "bonding": "shortest distance across 2.01 Å (F–Cu, the film's atom first); contacts within 1.17 times their covalent radii and 0.7 Å of both atoms' shortest: F–Cu 2.5 per nm² at 2.01–2.02 Å, Y–S 2.5 per nm² at 3.04–3.32 Å", "structure": {"cell_A": [[0.0, 7.555, 0.0], [-10.684, 0.0, 0.0], [0.0, 0.0, 57.6]], "symbols": "Cu S Cu V S S S Cu Cu S Cu V S S S Cu Cu S Cu V S S S Cu Cu S Cu V S S S Cu Cu S Cu V S S S Cu Cu S Cu V S S S Cu Cu S Cu V S S S Cu Cu S Cu V S S S Cu Cu S Cu V S S S Cu Cu S Cu V S S S Cu Cu S Cu V S S S Cu Cu S Cu V S S S Cu F F Y Y F F F F F F Y Y F F F F F F Y Y F F F F F F Y Y F F F F F F Y Y F F F F F F Y Y F F F F F F Y Y F F F F F F Y Y F F F F F F Y Y F F F F F F Y Y F F F F F F Y Y F F F F F F Y Y F F F F F F Y Y F F F F F F Y Y F F F F F F Y Y F F F F F F Y Y F F F F F F Y Y F F F F F F Y Y F F F F", "substrate_atoms": 96, "positions_from_the_learned_potential_A": [[-2.44, 1.99, 7.09], [-1.39, 0.12, 6.72], [-5.34, 0.02, 8.53], [-2.67, 7.54, 8.53], [-3.98, 1.86, 8.62], [-3.92, 5.79, 8.5], [-1.4, 7.52, 10.34], [-2.71, 5.66, 10.42], [-2.65, 1.87, 10.46], [-1.4, 3.78, 10.54], [-5.34, 3.78, 12.34], [-2.67, 3.78, 12.34], [-3.95, 5.58, 12.34], [-3.95, 1.98, 12.34], [-1.4, 3.78, 14.14], [-2.67, 1.89, 14.23], [-2.67, 5.67, 14.23], [-1.4, 0.0, 14.31], [-5.34, 0.0, 16.12], [-2.67, 0.0, 16.12], [-3.95, 1.8, 16.12], [-3.95, 5.75, 16.12], [-1.4, 0.0, 17.92], [-2.67, 5.67, 18.0], [-2.67, 1.89, 18.0], [-1.4, 3.78, 18.09], [-5.34, 3.78, 19.89], [-2.67, 3.78, 19.89], [-3.95, 5.58, 19.89], [-3.95, 1.98, 19.89], [-1.4, 3.78, 21.7], [-2.67, 1.89, 21.78], [-2.67, 5.67, 21.78], [-1.4, 0.0, 21.87], [-5.34, 7.54, 23.67], [-2.67, 7.55, 23.68], [-3.95, 1.79, 23.67], [-3.94, 5.74, 23.68], [-1.41, 0.0, 25.47], [-2.65, 5.65, 25.57], [-2.72, 1.88, 25.57], [-1.41, 3.75, 25.66], [-5.32, 3.8, 27.46], [-2.65, 3.73, 27.47], [-3.91, 5.59, 27.49], [-3.92, 2.0, 27.5], [-1.34, 3.73, 29.23], [-2.54, 5.59, 29.21], [-7.78, 1.99, 7.09], [-6.73, 0.12, 6.72], [-0.0, 0.02, 8.53], [-8.02, 7.54, 8.53], [-9.32, 1.86, 8.62], [-9.26, 5.79, 8.5], [-6.74, 7.52, 10.34], [-8.06, 5.66, 10.42], [-7.99, 1.87, 10.46], [-6.74, 3.78, 10.54], [0.0, 3.78, 12.34], [-8.01, 3.78, 12.34], [-9.29, 5.58, 12.34], [-9.29, 1.98, 12.34], [-6.74, 3.78, 14.14], [-8.01, 1.89, 14.23], [-8.01, 5.67, 14.23], [-6.74, 0.0, 14.31], [0.0, 0.0, 16.12], [-8.01, 0.0, 16.12], [-9.29, 1.8, 16.12], [-9.29, 5.75, 16.12], [-6.74, 0.0, 17.92], [-8.01, 5.67, 18.0], [-8.01, 1.89, 18.0], [-6.74, 3.78, 18.09], [0.0, 3.78, 19.89], [-8.01, 3.78, 19.89], [-9.29, 5.58, 19.89], [-9.29, 1.98, 19.89], [-6.74, 3.78, 21.7], [-8.01, 1.89, 21.78], [-8.01, 5.67, 21.78], [-6.74, 0.0, 21.87], [-10.68, 0.0, 23.67], [-8.01, 0.01, 23.67], [-9.29, 1.8, 23.67], [-9.29, 5.76, 23.67], [-6.74, 0.01, 25.47], [-8.0, 5.67, 25.54], [-8.03, 1.9, 25.57], [-6.73, 3.78, 25.65], [-10.66, 3.76, 27.43], [-8.01, 3.78, 27.44], [-9.32, 5.62, 27.4], [-9.22, 2.0, 27.5], [-6.76, 3.88, 29.22], [-7.93, 5.75, 29.07], [-3.83, 1.51, 50.88], [-1.25, 3.47, 50.88], [-3.56, 7.27, 49.59], [-3.04, 3.12, 49.59], [-5.24, 3.56, 49.65], [-2.42, 5.34, 49.64], [-1.25, 3.41, 48.26], [-3.88, 1.49, 48.26], [-6.28, 1.92, 47.42], [-3.61, 3.81, 47.42], [-4.01, 5.63, 46.11], [-4.42, 2.15, 46.11], [-2.21, 1.72, 46.1], [-5.16, 0.02, 46.1], [-3.58, 3.81, 44.81], [-6.29, 1.95, 44.81], [-3.92, 1.51, 43.93], [-1.22, 3.38, 43.93], [-3.48, 7.24, 42.64], [-3.08, 3.17, 42.64], [-5.29, 3.61, 42.64], [-2.34, 5.3, 42.64], [-1.22, 3.37, 41.34], [-3.92, 1.51, 41.34], [-6.29, 1.95, 40.47], [-3.58, 3.81, 40.47], [-4.02, 5.64, 39.18], [-4.42, 2.15, 39.18], [-2.21, 1.71, 39.18], [-5.16, 0.02, 39.18], [-3.58, 3.81, 37.88], [-6.29, 1.95, 37.88], [-3.92, 1.51, 37.01], [-1.22, 3.38, 37.01], [-3.48, 7.25, 35.74], [-3.07, 3.17, 35.73], [-5.29, 3.61, 35.71], [-2.34, 5.31, 35.69], [-1.24, 3.39, 34.38], [-3.89, 1.49, 34.39], [-6.25, 1.92, 33.56], [-3.62, 3.79, 33.57], [-3.95, 5.57, 32.31], [-4.45, 2.15, 32.24], [-2.26, 1.7, 32.07], [-5.02, 7.49, 32.13], [-3.76, 3.82, 30.97], [-6.22, 1.75, 30.99], [-0.27, 6.55, 50.88], [-8.37, 0.95, 50.88], [-10.68, 4.75, 49.59], [-10.16, 0.6, 49.59], [-1.68, 1.04, 49.65], [-9.54, 2.82, 49.64], [-8.37, 0.89, 48.26], [-0.32, 6.53, 48.26], [-2.71, 6.96, 47.42], [-0.05, 1.29, 47.42], [-0.45, 3.12, 46.11], [-0.86, 7.19, 46.11], [-9.33, 6.76, 46.1], [-1.59, 5.06, 46.1], [-0.02, 1.29, 44.81], [-2.73, 6.98, 44.81], [-0.36, 6.55, 43.93], [-8.34, 0.86, 43.93], [-10.61, 4.72, 42.64], [-10.21, 0.66, 42.64], [-1.73, 1.09, 42.64], [-9.47, 2.78, 42.64], [-8.34, 0.86, 41.34], [-0.36, 6.55, 41.34], [-2.72, 6.98, 40.47], [-0.02, 1.29, 40.47], [-0.46, 3.12, 39.18], [-0.86, 7.19, 39.18], [-9.33, 6.75, 39.18], [-1.6, 5.06, 39.18], [-0.02, 1.29, 37.88], [-2.73, 6.98, 37.88], [-0.36, 6.55, 37.01], [-8.34, 0.86, 37.01], [-10.62, 4.72, 35.71], [-10.21, 0.67, 35.73], [-1.73, 1.09, 35.71], [-9.47, 2.79, 35.71], [-8.36, 0.9, 34.4], [-0.34, 6.56, 34.4], [-2.69, 6.98, 33.51], [-0.06, 1.33, 33.52], [-0.4, 3.1, 32.12], [-0.86, 7.22, 32.26], [-9.37, 6.78, 32.26], [-1.56, 5.03, 32.21], [-0.03, 1.2, 30.94], [-2.63, 6.78, 30.79], [-7.39, 4.03, 50.88], [-4.81, 5.99, 50.88], [-7.12, 2.23, 49.59], [-6.6, 5.64, 49.59], [-8.8, 6.07, 49.65], [-5.98, 0.3, 49.64], [-4.81, 5.93, 48.26], [-7.44, 4.01, 48.26], [-9.84, 4.44, 47.42], [-7.17, 6.33, 47.42], [-7.57, 0.6, 46.11], [-7.99, 4.67, 46.11], [-5.77, 4.24, 46.1], [-8.72, 2.54, 46.1], [-7.14, 6.33, 44.81], [-9.85, 4.47, 44.81], [-7.48, 4.03, 43.93], [-4.78, 5.9, 43.93], [-7.05, 2.2, 42.64], [-6.64, 5.69, 42.64], [-8.86, 6.13, 42.64], [-5.91, 0.26, 42.64], [-4.78, 5.89, 41.34], [-7.48, 4.03, 41.34], [-9.85, 4.46, 40.47], [-7.14, 6.33, 40.47], [-7.58, 0.6, 39.18], [-7.98, 4.67, 39.18], [-5.77, 4.23, 39.18], [-8.72, 2.54, 39.18], [-7.14, 6.33, 37.88], [-9.85, 4.47, 37.88], [-7.48, 4.03, 37.01], [-4.78, 5.9, 37.01], [-7.05, 2.22, 35.74], [-6.64, 5.7, 35.73], [-8.85, 6.13, 35.68], [-5.91, 0.27, 35.71], [-4.77, 5.91, 34.41], [-7.47, 4.04, 34.4], [-9.84, 4.41, 33.52], [-7.13, 6.38, 33.51], [-7.57, 0.64, 32.29], [-8.02, 4.73, 32.25], [-5.84, 4.33, 32.23], [-8.67, 2.55, 32.14], [-7.37, 6.51, 30.81], [-9.77, 4.49, 30.95]], "relaxed_positions_A": [[-2.44, 1.99, 7.09], [-1.39, 0.12, 6.72], [-5.34, 0.02, 8.53], [-2.67, 7.54, 8.53], [-3.98, 1.86, 8.62], [-3.92, 5.79, 8.5], [-1.4, 7.52, 10.34], [-2.71, 5.66, 10.42], [-2.65, 1.87, 10.46], [-1.4, 3.78, 10.54], [-5.34, 3.78, 12.34], [-2.67, 3.78, 12.34], [-3.95, 5.58, 12.34], [-3.95, 1.98, 12.34], [-1.4, 3.78, 14.14], [-2.67, 1.89, 14.23], [-2.67, 5.67, 14.23], [-1.4, 0.0, 14.31], [-5.34, 0.0, 16.12], [-2.67, 0.0, 16.12], [-3.95, 1.8, 16.12], [-3.95, 5.75, 16.12], [-1.4, 0.0, 17.92], [-2.67, 5.67, 18.0], [-2.67, 1.89, 18.0], [-1.4, 3.78, 18.09], [-5.34, 3.78, 19.89], [-2.67, 3.78, 19.89], [-3.95, 5.58, 19.89], [-3.95, 1.98, 19.89], [-1.4, 3.78, 21.7], [-2.67, 1.89, 21.78], [-2.67, 5.67, 21.78], [-1.4, 0.0, 21.87], [-5.34, 7.54, 23.67], [-2.67, 7.55, 23.67], [-3.95, 1.79, 23.67], [-3.94, 5.74, 23.68], [-1.4, -0.0, 25.48], [-2.65, 5.65, 25.56], [-2.72, 1.86, 25.59], [-1.41, 3.74, 25.65], [-5.33, 3.79, 27.45], [-2.66, 3.74, 27.48], [-3.92, 5.6, 27.47], [-3.94, 2.0, 27.51], [-1.33, 3.77, 29.24], [-2.54, 5.6, 29.17], [-7.78, 1.99, 7.09], [-6.73, 0.12, 6.72], [0.0, 0.02, 8.53], [-8.02, 7.54, 8.53], [-9.32, 1.86, 8.62], [-9.26, 5.79, 8.5], [-6.74, 7.52, 10.34], [-8.06, 5.66, 10.42], [-7.99, 1.87, 10.46], [-6.74, 3.78, 10.54], [0.0, 3.78, 12.34], [-8.01, 3.78, 12.34], [-9.29, 5.58, 12.34], [-9.29, 1.98, 12.34], [-6.74, 3.78, 14.14], [-8.01, 1.89, 14.23], [-8.01, 5.67, 14.23], [-6.74, 0.0, 14.31], [0.0, 0.0, 16.12], [-8.01, 0.0, 16.12], [-9.29, 1.8, 16.12], [-9.29, 5.75, 16.12], [-6.74, 0.0, 17.92], [-8.01, 5.67, 18.0], [-8.01, 1.89, 18.0], [-6.74, 3.78, 18.09], [0.0, 3.78, 19.89], [-8.01, 3.78, 19.89], [-9.29, 5.58, 19.89], [-9.29, 1.98, 19.89], [-6.74, 3.78, 21.7], [-8.01, 1.89, 21.78], [-8.01, 5.67, 21.78], [-6.74, 0.0, 21.87], [-10.68, 0.01, 23.67], [-8.01, 0.01, 23.67], [-9.29, 1.8, 23.68], [-9.29, 5.76, 23.66], [-6.74, 0.0, 25.47], [-7.99, 5.66, 25.53], [-8.03, 1.88, 25.59], [-6.74, 3.77, 25.65], [-10.67, 3.75, 27.42], [-8.03, 3.79, 27.45], [-9.33, 5.63, 27.38], [-9.24, 2.0, 27.51], [-6.77, 3.9, 29.23], [-7.94, 5.76, 29.03], [-3.82, 1.51, 50.83], [-1.24, 3.47, 50.83], [-3.55, 7.27, 49.54], [-3.03, 3.12, 49.54], [-5.23, 3.56, 49.6], [-2.41, 5.34, 49.6], [-1.25, 3.41, 48.21], [-3.88, 1.49, 48.21], [-6.27, 1.92, 47.37], [-3.6, 3.81, 47.37], [-4.0, 5.63, 46.06], [-4.42, 2.15, 46.06], [-2.21, 1.72, 46.05], [-5.15, 0.02, 46.05], [-3.57, 3.81, 44.76], [-6.28, 1.95, 44.76], [-3.91, 1.51, 43.89], [-1.21, 3.38, 43.88], [-3.48, 7.24, 42.59], [-3.08, 3.17, 42.59], [-5.29, 3.61, 42.59], [-2.34, 5.3, 42.59], [-1.21, 3.37, 41.3], [-3.92, 1.51, 41.3], [-6.28, 1.95, 40.42], [-3.57, 3.81, 40.42], [-4.01, 5.64, 39.13], [-4.42, 2.15, 39.13], [-2.2, 1.71, 39.13], [-5.15, 0.02, 39.13], [-3.57, 3.81, 37.84], [-6.28, 1.95, 37.84], [-3.91, 1.51, 36.96], [-1.21, 3.38, 36.96], [-3.49, 7.24, 35.68], [-3.06, 3.16, 35.67], [-5.28, 3.6, 35.68], [-2.35, 5.3, 35.66], [-1.24, 3.39, 34.34], [-3.88, 1.49, 34.36], [-6.24, 1.91, 33.54], [-3.63, 3.79, 33.55], [-3.94, 5.57, 32.26], [-4.44, 2.15, 32.2], [-2.25, 1.7, 32.07], [-5.01, 7.48, 32.13], [-3.75, 3.81, 30.97], [-6.21, 1.75, 30.98], [-0.26, 6.55, 50.83], [-8.37, 0.95, 50.83], [-10.68, 4.75, 49.54], [-10.16, 0.6, 49.54], [-1.67, 1.04, 49.6], [-9.53, 2.82, 49.6], [-8.37, 0.89, 48.21], [-0.31, 6.53, 48.21], [-2.71, 6.96, 47.37], [-0.04, 1.29, 47.37], [-0.44, 3.12, 46.06], [-0.86, 7.19, 46.06], [-9.33, 6.76, 46.05], [-1.59, 5.06, 46.05], [-0.01, 1.29, 44.76], [-2.72, 6.98, 44.76], [-0.35, 6.55, 43.89], [-8.34, 0.86, 43.88], [-10.6, 4.72, 42.59], [-10.2, 0.66, 42.59], [-1.73, 1.09, 42.59], [-9.46, 2.78, 42.59], [-8.33, 0.86, 41.3], [-0.36, 6.55, 41.3], [-2.72, 6.98, 40.42], [-0.01, 1.29, 40.42], [-0.45, 3.12, 39.13], [-0.85, 7.19, 39.13], [-9.33, 6.75, 39.13], [-1.59, 5.06, 39.13], [-0.01, 1.29, 37.84], [-2.72, 6.98, 37.84], [-0.35, 6.55, 36.96], [-8.34, 0.86, 36.96], [-10.62, 4.72, 35.64], [-10.2, 0.66, 35.67], [-1.72, 1.08, 35.68], [-9.47, 2.78, 35.69], [-8.36, 0.9, 34.37], [-0.34, 6.55, 34.36], [-2.68, 6.98, 33.49], [-0.06, 1.34, 33.5], [-0.39, 3.1, 32.05], [-0.86, 7.23, 32.21], [-9.37, 6.8, 32.25], [-1.56, 5.04, 32.22], [-0.01, 1.21, 30.93], [-2.63, 6.79, 30.78], [-7.39, 4.03, 50.83], [-4.8, 5.99, 50.83], [-7.11, 2.23, 49.54], [-6.59, 5.64, 49.54], [-8.8, 6.07, 49.6], [-5.97, 0.3, 49.6], [-4.81, 5.93, 48.21], [-7.44, 4.01, 48.21], [-9.83, 4.44, 47.37], [-7.16, 6.33, 47.37], [-7.56, 0.6, 46.06], [-7.98, 4.67, 46.06], [-5.77, 4.24, 46.05], [-8.71, 2.54, 46.05], [-7.14, 6.33, 44.76], [-9.84, 4.47, 44.76], [-7.48, 4.03, 43.89], [-4.78, 5.9, 43.88], [-7.04, 2.2, 42.59], [-6.64, 5.69, 42.59], [-8.85, 6.13, 42.59], [-5.9, 0.26, 42.59], [-4.77, 5.89, 41.3], [-7.48, 4.03, 41.3], [-9.84, 4.46, 40.42], [-7.13, 6.33, 40.42], [-7.58, 0.6, 39.13], [-7.98, 4.67, 39.13], [-5.76, 4.23, 39.13], [-8.71, 2.54, 39.13], [-7.14, 6.33, 37.84], [-9.84, 4.47, 37.84], [-7.48, 4.03, 36.96], [-4.78, 5.9, 36.96], [-7.05, 2.22, 35.68], [-6.64, 5.69, 35.67], [-8.85, 6.12, 35.65], [-5.92, 0.26, 35.68], [-4.77, 5.91, 34.38], [-7.46, 4.03, 34.36], [-9.83, 4.4, 33.5], [-7.14, 6.38, 33.49], [-7.57, 0.64, 32.24], [-8.01, 4.73, 32.19], [-5.83, 4.33, 32.23], [-8.66, 2.56, 32.12], [-7.36, 6.51, 30.81], [-9.78, 4.53, 30.95]], "largest_force_eV_per_A": 0.014}, "notes_on_the_results": {"warnings": ["Cu₃VS₄'s bare levels, and so the dipole, are those of its partly filled plane, and may be far from a real surface's. So may the line-up, where the crystals hardly bond."]}, "run_times": ["structure search with the learned potential PET-MAD and D3 (240 atoms): 573 s on 16 vCPUs (AMD EPYC).", "r²SCAN+rVV10 potentials and edges of a bulk crystal in our DFT code, 2 runs (8 to 16 atoms): 5 to 8 s each on 16 vCPUs (AMD EPYC).", "HSE06 band edges of a bulk crystal in our DFT code, 2 runs (8 to 16 atoms): 9 to 13 s each on 16 vCPUs (AMD EPYC, Intel Xeon).", "r²SCAN+rVV10 relaxation of a slab in our DFT code, 3 runs (96 to 240 atoms): 56 to 813 s each on 16 vCPUs (AMD EPYC, Intel Xeon).", "r²SCAN+rVV10 single point of a slab in our DFT code, 3 runs (96 to 240 atoms): 58 to 402 s each on 16 vCPUs (AMD EPYC)."]}